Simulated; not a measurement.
{"formula": "RaTa6O16", "space_group": "Amm2", "property": "band gap", "method": {"name": "HSE06, without phonons or spin–orbit coupling, but for the values that name the coupling", "program": "dft", "known_error": "In our tests on 25 oxides of early transition metals to which it gave 2 to 4 eV, HSE06 missed the measured gap, mostly an edge of absorption, by 0.4 eV on average, and was usually too wide."}, "notes": ["The change that spin–orbit coupling makes to the gap is from HSE06 made self-consistent with it.", "Coordinates of k are in the reciprocal axes of the conventional cell.", "The remaining notes are on the crystal's structure and ground state.", "Nearly all the compounds of Ra from which the hull is built are copies of like elements' compounds, so a missing competing phase is likelier than usual."], "values": {"band_gap_eV": 3.67, "gap_type": "indirect", "valence_top_at": "zone-boundary point k = (0.5, 0, 1)", "conduction_bottom_at": "zone-boundary point k = (0, 0.5, 0.5)", "least_direct_gap_eV": 4.41, "least_direct_gap_at": "zone-boundary point k = (0, 0.5, 0.5)", "band_gap_with_spin_orbit_eV": 3.65, "least_direct_gap_with_spin_orbit_eV": 4.39}, "structure": {"cell": {"a": 3.886, "b": 10.285, "c": 15.258}, "sites": [["Ra", "2a", 0, 0, 0.0023], ["Ta", "2b", 0.5, 0, 0.1996], ["Ta", "2b", 0.5, 0, 0.4117], ["Ta", "4e", 0.5, 0.1856, 0.5867], ["Ta", "4e", 0.5, 0.1862, 0.8335], ["O", "2a", 0, 0, 0.1923], ["O", "2a", 0, 0, 0.4081], ["O", "2b", 0.5, 0, 0.5458], ["O", "2b", 0.5, 0, 0.8755], ["O", "4d", 0, 0.1788, 0.8516], ["O", "4d", 0, 0.1915, 0.5835], ["O", "4e", 0.5, 0.1218, 0.2996], ["O", "4e", 0.5, 0.1274, 0.1023], ["O", "4e", 0.5, 0.151, 0.7129], ["O", "4e", 0.5, 0.2005, 0.4513]], "relaxed_in": "r²SCAN", "starting_structure": "a guess, made by putting other elements into another crystal's structure, with its cell estimated from like compounds, by learned potentials and a fit to DFT's volumes"}, "ground_state": {"method": "r²SCAN", "program": "dft", "energy_above_hull_meV_per_atom": 14, "band_gap_eV": 2.69, "band_gap_with_spin_orbit_eV": 2.67, "magnetic_order": "none"}, "run_times": {"this_property": ["HSE06 single point with band energies, 2 runs (23 atoms): 22 s (20 k-points, bands at 1 k-point) and 50 s (54 k-points, bands at 4 k-points) on 32 vCPUs (Intel Xeon).", "HSE06+SOC single point with band energies (23 atoms, 20 k-points, bands at 1 k-point): 11 min on 32 vCPUs (Intel Xeon).", "Together these used 6.3 vCPU-hours."]}}